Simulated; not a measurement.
{"title": "Te (adatom) + As (top layer) → Te (top layer) + As (adatom), on AlAs(110)", "sort": "incorporation of an adatom", "process": "epitaxy on AlAs from the vapour, or its doping, pretreatment or contamination", "equation": "Te (adatom) + As (top layer) → Te (top layer) + As (adatom)", "surface": "AlAs(110): unreconstructed, and the face of cleavage rather than the usual one of growth. It is clean.", "series": [{"series": "incorporation of an adatom, as the dopant changes (its sublattice: anion sites; crystal: AlAs; face: (110); cover: none)", "what_changes": "the dopant", "here": "Te"}, {"series": "incorporation of an adatom, as the crystal changes (dopant: Te; its sublattice: anion sites; face: (110); cover: none)", "what_changes": "the crystal", "here": "AlAs"}], "method": {"slab": "The slab has 5 atomic layers, and was built at the bulk's r²SCAN+rVV10 lattice constants. Its lowest layer is held, as is the underside's ending of H. The top's reconstruction and cover were chosen, and weren't tested against others. For this record DFT relaxed all but the 24 held atoms of the slab's 73 (Al₃₀As₃₀H₁₂Te), in a periodic cell of 12.02 by 11.33 Å at 90° (1.36 nm²) that is 22.5 Å high. Any DFT that went into making the slab beforehand, as for its lattice constants, was done in our DFT code, another plane-wave PAW code.", "dft": "Plane-wave PAW DFT in VASP 6.6.1, with a cutoff of 500 eV, a 2×2 mesh of k-points shifted from Γ by 0.5 and 0.5 of a step, Gaussian smearing of 0.02 eV and a dipole correction. The PAW datasets are VASP's Al, As_d, H_GW and Te, whose projectors are applied in real space on slabs. Structures were converged on r²SCAN+rVV10's own forces, to 0.03 eV/Å unless a doubt says otherwise, by our optimiser, in which a learned potential only chooses the next point. Each energy is then a single point from a fresh start, with its total moment held at a whole number. Where a closed shell on a slab had orbitals that polarise easily, or a narrow gap, a start with opposed moments was tried too, and a triplet if that won, if the gap was narrow or, in r²SCAN+rVV10, if one atom had filled and empty levels close together. A molecule with a small gap was tried at other total moments. Other methods began from r²SCAN+rVV10's moments, and on a slab kept an open shell's total. The lowest state is given, and that search can miss a lower one. The values in HSE06-D3(BJ), rev-vdW-DF2 and RPBE are such single points on r²SCAN+rVV10's structures, and not those methods' own minima or saddles. RPBE has no dispersion term, so can put a state that dispersion binds, as it does a large adsorbed molecule, far too high. Short launches in RPBE start each run, seed its spins, and print the charges of r²SCAN+rVV10's orbitals, which they then hold still. Their energies and forces, of which VASP can warn, aren't used.", "search": "Where a state's sites or forms were searched, that was done with the potential PET-MAD (PET-MAD-S 1.6, learned from r²SCAN without spin), with D3(BJ) added. DFT relaxed the lowest few, and its lowest is given, passing over any that were seen to have split or swapped atoms. A lower form may exist."}, "known_errors": ["This sort of energy hasn't been checked against measurements. These checks, and any counts of repeated searches, are from calculations in our DFT code, another code. On our DFT code's structures for 81 cases, VASP's barriers and energies differed from that code's by a mean 0.016 eV in r²SCAN+rVV10 (1.4% of their mean size), by 0.009 eV or less in HSE06-D3(BJ) and RPBE (under 1%), and by 0.031 eV in rev-vdW-DF2 (3%). In the 38 quickest of 64 cases that were repeated whole, r²SCAN+rVV10's values differed by a median 0.013 eV (1%). But three of those searches ended with another path or site, and had values up to fourfold, or 1.5 eV, apart.", "In our DFT code, a finer k-mesh moved barriers and reaction energies by under 0.01 eV on average (under 1%), and by 0.17 eV at most.", "Energies are electronic ones, extrapolated to no smearing, with no zero-point, thermal or entropy terms and no spin–orbit coupling. They hold for this slab and coverage, and the slab's size wasn't varied for this case."], "values": [{"quantity": "incorporation energy", "definition": "The change in energy as an adatom of Te and one As atom of the top layer swap roles, which is negative where that is favoured. Each adatom is in the lowest place that was found near the site, other than those in which it enters the lattice, which can be lower. No path between the two was calculated.", "eV": {"r²SCAN+rVV10": 0.03, "HSE06-D3(BJ)": 0.0, "rev-vdW-DF2": 0.05, "RPBE": 0.02}, "agreement": "The slab's 3 methods with dispersion span 0.05 eV."}], "notes": ["HSE06-D3(BJ)'s exact exchange is on VASP's coarser grid (PRECFOCK = Fast). "], "states": {"about": "All of these are r²SCAN+rVV10's, unless a key names another method. An atom's number is its place in the cell, and a bonded neighbour is any atom within about 1.3 times the sum of the covalent radii, which at a saddle can be a mere contact. A slab's gap and edges are those of the whole thin slab at its k-points, surface states and underside included, so they aren't the material's own. Those points omit Γ, so they can overstate even the slab's gap, and serve only to compare states. The dipole is the whole cell's, and is positive where its positive end is on top. Bader's charges are from VASP's smooth valence density, in basins that critic2 found, and in tests lay up to 0.23 e from those of our DFT code (about 6% of Si's, and 10% of H's). ", "each": [{"state": "Te as an adatom", "formula": "Al₃₀As₃₀H₁₂Te", "forms_relaxed_by_dft": 4, "bonded_neighbours_Å": {"Te73": "As6 2.66, Al3 2.98, Al1 2.98", "As4": "Al7 2.37, Al8 2.42, Al16 2.49"}, "bader_charges_e": {"Te73": -0.51, "As4": -1.81}, "gap_eV": {"r²SCAN+rVV10": 1.66, "HSE06-D3(BJ)": 2.06}, "band_edges_from_the_vacuum_eV": {"r²SCAN+rVV10": {"highest_filled": -5.63, "lowest_empty": -3.97}, "HSE06-D3(BJ)": {"highest_filled": -5.84, "lowest_empty": -3.78}}, "dipole_e_Å": 0.05, "positions_Å": "Al1 -0.21 -0.18 15.10; Al3 -3.80 -0.18 15.10; As4 2.06 3.91 15.54; As6 -2.00 4.00 15.25; Al7 0.16 5.14 14.85; Al8 4.00 5.18 14.85; Al16 2.00 2.75 13.33; Te73 -2.01 1.69 16.57"}, {"state": "Te in the top layer, and the As atom that it displaced as an adatom nearby", "formula": "Al₃₀As₃₀H₁₂Te", "forms_relaxed_by_dft": 6, "bonded_neighbours_Å": {"As73": "Al8 2.52, Al9 2.64, As11 2.53", "Te4": "Al7 2.63, Al16 2.69, Al8 2.96"}, "bader_charges_e": {"As73": -0.94, "Te4": -1.27}, "gap_eV": {"r²SCAN+rVV10": 1.48, "HSE06-D3(BJ)": 1.86}, "band_edges_from_the_vacuum_eV": {"r²SCAN+rVV10": {"highest_filled": -5.45, "lowest_empty": -3.98}, "HSE06-D3(BJ)": {"highest_filled": -5.66, "lowest_empty": -3.8}}, "dipole_e_Å": -0.02, "positions_Å": "Te4 2.12 4.29 15.59; Al7 -0.21 5.31 14.93; Al8 4.63 5.82 15.21; Al9 7.69 5.67 15.21; As11 6.05 9.53 15.32; Al16 2.04 2.75 13.39; As73 6.13 7.33 16.55"}]}, "run_times": ["relaxations with the learned potential PET-MAD and D3(BJ), 2 runs (73 atoms): 62 to 103 s each on 8 vCPUs (AMD EPYC).", "r²SCAN+rVV10 relaxation in VASP, with the learned potential PET-MAD choosing the steps, 10 runs (73 atoms): 332 to 1,432 s each on 32 vCPUs (AMD EPYC, Intel Xeon).", "r²SCAN+rVV10 single point in VASP, after a rough start in RPBE, 10 runs (73 atoms): 1,187 to 2,216 s each on 32 vCPUs (AMD EPYC).", "rev-vdW-DF2 single point in VASP, after a rough start in RPBE, 2 runs (73 atoms): 646 to 745 s each on 32 vCPUs (AMD EPYC).", "RPBE single point in VASP, after a rough start in RPBE, 2 runs (73 atoms): 331 to 1,544 s each on 32 vCPUs (AMD EPYC).", "HSE06-D3(BJ) single point in VASP, after a rough start in RPBE, 2 runs (73 atoms): 4,481 to 10,823 s each on 32 vCPUs (AMD EPYC)."]}